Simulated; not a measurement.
{"series": "Thermal ALD from CoCp(CO)2 and SiH2I2", "what_changes": "the film or its face", "about": "These values are gathered from the members' own records, and the series may have further members that aren't given here. A pair of members is compared in the methods that have both. The methods disagree on it if two put it in opposite orders, each by more than any stated margin, and it's otherwise too close to tell if one is within that margin. Signs are counted likewise. A percentage is null where the mean size is within the margin. Agreement between methods doesn't show that they're right.", "quantities": [{"quantity": "the lowest temperature at which the precursor by itself goes on depositing its metal, or a carbide, nitride, oxide or phosphide of it, in K", "methods_and_checks": ["Our own mean-field simulations of thermal ALD on one face of the film, every 25 °C from 50 to 650 °C, with rate constants from plane-wave DFT: rev-vdW-DF2's structures and vibrations, and each functional's single points. Doses are 10 Pa of the precursor for 2 s and 100 Pa of each co-reactant for 10 s. optB88-vdW is close kin to rev-vdW-DF2, and RPBE has no dispersion, which can give a molecule a false barrier to landing. The model has only the film's own surface and buries free carbon only where a quantity says so, so it can miss the decomposition that ends a real window. It assumes that by-products never return, so that an uphill cycle can run, that a dose of Si or B limits itself, and that just one layer of a compound film can react in a cycle, and mixes freely. It also assumes that H and a co-reactant's own species don't crowd the precursor's, though in DFT's layers they do. Many windows rest on that, so a note gives rev-vdW-DF2's value with shared crowding where it differs. Each cycle has its own list of steps, whose choice can change a carbon-bearing precursor's growth hundreds of times, and decide whether there is any. A full layer can jam, since a step's products need their whole size in it, which can give a false lack of growth. Growth can be very sensitive to those sizes: making one residue 7% smaller cut one cycle's a hundredfold, and giving fragments that differ only in H their own sizes, in place of one, moved some onsets by over 200 K, in several functionals alike. Growth counts as the film's where it's near its composition, the precursor doesn't go on depositing with its residues, and no one foreign solid stays favoured, with over one atom a nm² of its foreign elements on the face, through all the doses (in unlimited growth, the precursor's) of the last cycle, or of most of the last ones where they swing. One usually is after some dose, so a real film may be impure. Growth doesn't count as self-limited where a longer dose of the precursor, or of a co-reactant with Al or Zn, was found to raise the deposit steeply, to several layers. All four functionals put every checked deposition from a halide, a carbonyl or RuO4 too far uphill, by about half of its enthalpy's mean size, so a lack of growth, or etching, may be false even where they agree. This model missed our pass mark against published processes (70% of each outcome right, and temperatures within 50 K, better than guessing their median and 75% in order). So did an earlier version, whose cases guided its changes. It ran at its own doses, on flat faces, and is fitted to no case, but wasn't built blind to any. Growth counted, self-limited or not, at any temperature that the paper tried, unless one foreign solid stayed favoured. The figures are rev-vdW-DF2's. Its new cases are too few for a pass. Of 6 processes that grew the metal, it grew it in 3, but all of those are just old cases with one more dose. In 6 that grew an oxide or a nitride, it grew no metal, but nothing else either. For 7 precursors, its temperatures of decomposition were a mean 219 K from the published ones (42% of the absolute temperature; +162 K with its sign), or 120 K (23%; +40 K) if their carbon can become graphite, against 85 K for guessing their median. Many of the published ones are only upper bounds, and one is disputed. On the old cases, which are no test of the changes, it grew the metal in 19 of the 24 that did (RPBE in 4, and rev-vdW-DF2 in 2 if every adsorbate crowds every other), and wrongly in 3 of the 11 that didn't. It was off by 78 K (16%; +58 K) in 18 lowest reported temperatures of growth, against 47 K for guessing, and by 267 K (50%; +255 K) in 8 of decomposition, or 126 K (24%; +37 K) with graphite, against 86 K. Temperatures outside 50 to 650 °C count as those ends, and without graphite 9 of the 15 precursors didn't decompose below 650 °C. Most of the processes that grew the metal burn the ligands of Ru, Rh or Ir, and none confirms the model's growth from a chloride, or of a silicide or an aluminide. The model also missed our pass mark on published processes for Co, Cu, Ni, Pt, W and four nitrides, with no silicide or aluminide among them. They were listed beforehand, but the model was then changed after runs on closely related cycles, and a few weren't calculated. In rev-vdW-DF2 it grew the metal in 13 of 15 that did (7 if every adsorbate crowds every other, and 4 in RPBE), though two of those were only a Cu precursor's own decomposition. The count stayed at 13 until more of nitrogen's steps were added, which made it 14, but that came after these results had been seen, so the gain is no test. It grew the metal in just 2 of 12 more that had been set aside as poorer tests. It grew a conducting nitride in 2 of 10 that did, and only from 450 °C. Of 28 that gave an oxide, another nitride or nothing, it wrongly grew the conductor in 11 (4 with that crowding), and nothing in 14. With O₂ or O₃ as the only co-reactant, all 12 processes of Co, Cu, Ni and W really gave oxides, but it gave the metal in 7. It was off by a mean 122 K (23% of the absolute temperature; +89 K with its sign) in 11 lowest reported temperatures of growth, most of all on the nitrides, against 79 K for guessing their median. In 11 temperatures of decomposition, many only bounds and none on Cu or Ni, it was off by 264 K (51%; +264 K), or 135 K (26%; +84 K) with graphite, against 66 K. Those figures count as 650 °C the 2 that didn't grow below that, and the 7 that didn't decompose (1 with graphite)."], "members": [{"member": "CoSi(100)", "note": "No temperature can be given in r²SCAN+rVV10 and RPBE. With shared crowding, 748 K. Any metal from the precursor by itself grows at this compound face's rates, though it would soon cover the face, so such growth may be false. The precursor's carbon has no sink in the model's main runs, so any that stays shuts the face, and limits the growth by assumption. A lack of deposition by the precursor alone, or a window's upper end, is therefore no sign that it's stable. In the other limit, if its carbon can also become graphite with no barrier, which may be too easy, the precursor alone first goes on depositing at 425 °C in rev-vdW-DF2. Only bare C atoms and chains become graphite, so any other fragments can jam the face, and delay that by over 100 K.", "rev-vdW-DF2": 848.0, "optB88-vdW": 748.0}, {"member": "CoSi₂(110)", "note": "No temperature can be given in rev-vdW-DF2, r²SCAN+rVV10, optB88-vdW and RPBE. As the precursor lands, a ligand already lets go of much of its hold on the metal, so its binding includes that, and its first barriers aren't those of the whole molecule. Whether a search finds such a form is partly chance, and can make similar precursors' binding differ by over 2 eV. The precursor's carbon has no sink in the model's main runs, so any that stays shuts the face, and limits the growth by assumption. A lack of deposition by the precursor alone, or a window's upper end, is therefore no sign that it's stable. In the other limit, if its carbon can also become graphite with no barrier, which may be too easy, the precursor alone first goes on depositing at 450 °C in rev-vdW-DF2. Only bare C atoms and chains become graphite, so any other fragments can jam the face, and delay that by over 100 K."}, {"member": "CoSi₂(111)", "note": "No temperature can be given in RPBE. With shared crowding, 723 K. Any metal from the precursor by itself grows at this compound face's rates, though it would soon cover the face, so such growth may be false. The precursor's carbon has no sink in the model's main runs, so any that stays shuts the face, and limits the growth by assumption. A lack of deposition by the precursor alone, or a window's upper end, is therefore no sign that it's stable. In the other limit, if its carbon can also become graphite with no barrier, which may be too easy, the precursor alone first goes on depositing at 375 °C in rev-vdW-DF2. Only bare C atoms and chains become graphite, so any other fragments can jam the face, and delay that by over 100 K.", "rev-vdW-DF2": 823.0, "r²SCAN+rVV10": 798.0, "optB88-vdW": 848.0}], "agreement": {"margin": 25.0, "all methods": {"on_each_member's_sign": {"agree": 2, "disagree": 0}, "on_each_pair's_order": {"agree": 0, "disagree": 0, "too_close_to_tell": 1}}, "optB88-vdW against rev-vdW-DF2": {"on_each_member's_sign": {"agree": 2, "disagree": 0}, "on_each_pair's_order": {"agree": 0, "disagree": 0, "too_close_to_tell": 1}, "mean_difference": -37.5, "mean_absolute_difference_as_percent_of_the_mean_size": 7.5, "mean_absolute_difference_in_changes_between_members_as_percent_of_their_mean_size": null}}}, {"quantity": "the lowest temperature at which one dose of the precursor by itself leaves a C atom a nm² in broken ligands, in K", "methods_and_checks": ["Our own mean-field simulations of thermal ALD on one face of the film, every 25 °C from 50 to 650 °C, with rate constants from plane-wave DFT: rev-vdW-DF2's structures and vibrations, and each functional's single points. Doses are 10 Pa of the precursor for 2 s and 100 Pa of each co-reactant for 10 s. optB88-vdW is close kin to rev-vdW-DF2, and RPBE has no dispersion, which can give a molecule a false barrier to landing. The model has only the film's own surface and buries free carbon only where a quantity says so, so it can miss the decomposition that ends a real window. It assumes that by-products never return, so that an uphill cycle can run, that a dose of Si or B limits itself, and that just one layer of a compound film can react in a cycle, and mixes freely. It also assumes that H and a co-reactant's own species don't crowd the precursor's, though in DFT's layers they do. Many windows rest on that, so a note gives rev-vdW-DF2's value with shared crowding where it differs. Each cycle has its own list of steps, whose choice can change a carbon-bearing precursor's growth hundreds of times, and decide whether there is any. A full layer can jam, since a step's products need their whole size in it, which can give a false lack of growth. Growth can be very sensitive to those sizes: making one residue 7% smaller cut one cycle's a hundredfold, and giving fragments that differ only in H their own sizes, in place of one, moved some onsets by over 200 K, in several functionals alike. Growth counts as the film's where it's near its composition, the precursor doesn't go on depositing with its residues, and no one foreign solid stays favoured, with over one atom a nm² of its foreign elements on the face, through all the doses (in unlimited growth, the precursor's) of the last cycle, or of most of the last ones where they swing. One usually is after some dose, so a real film may be impure. Growth doesn't count as self-limited where a longer dose of the precursor, or of a co-reactant with Al or Zn, was found to raise the deposit steeply, to several layers. All four functionals put every checked deposition from a halide, a carbonyl or RuO4 too far uphill, by about half of its enthalpy's mean size, so a lack of growth, or etching, may be false even where they agree. This model missed our pass mark against published processes (70% of each outcome right, and temperatures within 50 K, better than guessing their median and 75% in order). So did an earlier version, whose cases guided its changes. It ran at its own doses, on flat faces, and is fitted to no case, but wasn't built blind to any. Growth counted, self-limited or not, at any temperature that the paper tried, unless one foreign solid stayed favoured. The figures are rev-vdW-DF2's. Its new cases are too few for a pass. Of 6 processes that grew the metal, it grew it in 3, but all of those are just old cases with one more dose. In 6 that grew an oxide or a nitride, it grew no metal, but nothing else either. For 7 precursors, its temperatures of decomposition were a mean 219 K from the published ones (42% of the absolute temperature; +162 K with its sign), or 120 K (23%; +40 K) if their carbon can become graphite, against 85 K for guessing their median. Many of the published ones are only upper bounds, and one is disputed. On the old cases, which are no test of the changes, it grew the metal in 19 of the 24 that did (RPBE in 4, and rev-vdW-DF2 in 2 if every adsorbate crowds every other), and wrongly in 3 of the 11 that didn't. It was off by 78 K (16%; +58 K) in 18 lowest reported temperatures of growth, against 47 K for guessing, and by 267 K (50%; +255 K) in 8 of decomposition, or 126 K (24%; +37 K) with graphite, against 86 K. Temperatures outside 50 to 650 °C count as those ends, and without graphite 9 of the 15 precursors didn't decompose below 650 °C. Most of the processes that grew the metal burn the ligands of Ru, Rh or Ir, and none confirms the model's growth from a chloride, or of a silicide or an aluminide. The model also missed our pass mark on published processes for Co, Cu, Ni, Pt, W and four nitrides, with no silicide or aluminide among them. They were listed beforehand, but the model was then changed after runs on closely related cycles, and a few weren't calculated. In rev-vdW-DF2 it grew the metal in 13 of 15 that did (7 if every adsorbate crowds every other, and 4 in RPBE), though two of those were only a Cu precursor's own decomposition. The count stayed at 13 until more of nitrogen's steps were added, which made it 14, but that came after these results had been seen, so the gain is no test. It grew the metal in just 2 of 12 more that had been set aside as poorer tests. It grew a conducting nitride in 2 of 10 that did, and only from 450 °C. Of 28 that gave an oxide, another nitride or nothing, it wrongly grew the conductor in 11 (4 with that crowding), and nothing in 14. With O₂ or O₃ as the only co-reactant, all 12 processes of Co, Cu, Ni and W really gave oxides, but it gave the metal in 7. It was off by a mean 122 K (23% of the absolute temperature; +89 K with its sign) in 11 lowest reported temperatures of growth, most of all on the nitrides, against 79 K for guessing their median. In 11 temperatures of decomposition, many only bounds and none on Cu or Ni, it was off by 264 K (51%; +264 K), or 135 K (26%; +84 K) with graphite, against 66 K. Those figures count as 650 °C the 2 that didn't grow below that, and the 7 that didn't decompose (1 with graphite)."], "members": [{"member": "CoSi(100)", "note": "Perhaps lower in rev-vdW-DF2, r²SCAN+rVV10, optB88-vdW and RPBE. Any metal from the precursor by itself grows at this compound face's rates, though it would soon cover the face, so such growth may be false. The precursor's carbon has no sink in the model's main runs, so any that stays shuts the face, and limits the growth by assumption. A lack of deposition by the precursor alone, or a window's upper end, is therefore no sign that it's stable. In the other limit, if its carbon can also become graphite with no barrier, which may be too easy, the precursor alone first goes on depositing at 425 °C in rev-vdW-DF2. Only bare C atoms and chains become graphite, so any other fragments can jam the face, and delay that by over 100 K.", "rev-vdW-DF2": 323.0, "r²SCAN+rVV10": 323.0, "optB88-vdW": 323.0, "RPBE": 323.0}, {"member": "CoSi₂(110)", "note": "Perhaps lower in rev-vdW-DF2, r²SCAN+rVV10, optB88-vdW and RPBE. As the precursor lands, a ligand already lets go of much of its hold on the metal, so its binding includes that, and its first barriers aren't those of the whole molecule. Whether a search finds such a form is partly chance, and can make similar precursors' binding differ by over 2 eV. The precursor's carbon has no sink in the model's main runs, so any that stays shuts the face, and limits the growth by assumption. A lack of deposition by the precursor alone, or a window's upper end, is therefore no sign that it's stable. In the other limit, if its carbon can also become graphite with no barrier, which may be too easy, the precursor alone first goes on depositing at 450 °C in rev-vdW-DF2. Only bare C atoms and chains become graphite, so any other fragments can jam the face, and delay that by over 100 K.", "rev-vdW-DF2": 323.0, "r²SCAN+rVV10": 323.0, "optB88-vdW": 323.0, "RPBE": 323.0}, {"member": "CoSi₂(111)", "note": "None up to 923 K in RPBE. Perhaps lower in rev-vdW-DF2, r²SCAN+rVV10 and optB88-vdW. Any metal from the precursor by itself grows at this compound face's rates, though it would soon cover the face, so such growth may be false. The precursor's carbon has no sink in the model's main runs, so any that stays shuts the face, and limits the growth by assumption. A lack of deposition by the precursor alone, or a window's upper end, is therefore no sign that it's stable. In the other limit, if its carbon can also become graphite with no barrier, which may be too easy, the precursor alone first goes on depositing at 375 °C in rev-vdW-DF2. Only bare C atoms and chains become graphite, so any other fragments can jam the face, and delay that by over 100 K.", "rev-vdW-DF2": 323.0, "r²SCAN+rVV10": 323.0, "optB88-vdW": 323.0}], "agreement": {"margin": 25.0, "all methods but RPBE": {"on_each_member's_sign": {"agree": 3, "disagree": 0}, "on_each_pair's_order": {"agree": 0, "disagree": 0, "too_close_to_tell": 3}}, "all methods": {"on_each_member's_sign": {"agree": 3, "disagree": 0}, "on_each_pair's_order": {"agree": 0, "disagree": 0, "too_close_to_tell": 3}}, "r²SCAN+rVV10 against rev-vdW-DF2": {"on_each_member's_sign": {"agree": 3, "disagree": 0}, "on_each_pair's_order": {"agree": 0, "disagree": 0, "too_close_to_tell": 3}, "mean_difference": 0.0, "mean_absolute_difference_as_percent_of_the_mean_size": 0.0, "mean_absolute_difference_in_changes_between_members_as_percent_of_their_mean_size": null}, "optB88-vdW against rev-vdW-DF2": {"on_each_member's_sign": {"agree": 3, "disagree": 0}, "on_each_pair's_order": {"agree": 0, "disagree": 0, "too_close_to_tell": 3}, "mean_difference": 0.0, "mean_absolute_difference_as_percent_of_the_mean_size": 0.0, "mean_absolute_difference_in_changes_between_members_as_percent_of_their_mean_size": null}, "RPBE against rev-vdW-DF2": {"on_each_member's_sign": {"agree": 2, "disagree": 0}, "on_each_pair's_order": {"agree": 0, "disagree": 0, "too_close_to_tell": 1}, "mean_difference": 0.0, "mean_absolute_difference_as_percent_of_the_mean_size": 0.0, "mean_absolute_difference_in_changes_between_members_as_percent_of_their_mean_size": null}}}, {"quantity": "the lowest temperature at which the precursor by itself goes on depositing if its carbon can also become graphite with no barrier, in K", "methods_and_checks": ["Our own mean-field simulations of thermal ALD on one face of the film, every 25 °C from 50 to 650 °C, with rate constants from plane-wave DFT: rev-vdW-DF2's structures and vibrations, and each functional's single points. Doses are 10 Pa of the precursor for 2 s and 100 Pa of each co-reactant for 10 s. optB88-vdW is close kin to rev-vdW-DF2, and RPBE has no dispersion, which can give a molecule a false barrier to landing. The model has only the film's own surface and buries free carbon only where a quantity says so, so it can miss the decomposition that ends a real window. It assumes that by-products never return, so that an uphill cycle can run, that a dose of Si or B limits itself, and that just one layer of a compound film can react in a cycle, and mixes freely. It also assumes that H and a co-reactant's own species don't crowd the precursor's, though in DFT's layers they do. Many windows rest on that, so a note gives rev-vdW-DF2's value with shared crowding where it differs. Each cycle has its own list of steps, whose choice can change a carbon-bearing precursor's growth hundreds of times, and decide whether there is any. A full layer can jam, since a step's products need their whole size in it, which can give a false lack of growth. Growth can be very sensitive to those sizes: making one residue 7% smaller cut one cycle's a hundredfold, and giving fragments that differ only in H their own sizes, in place of one, moved some onsets by over 200 K, in several functionals alike. Growth counts as the film's where it's near its composition, the precursor doesn't go on depositing with its residues, and no one foreign solid stays favoured, with over one atom a nm² of its foreign elements on the face, through all the doses (in unlimited growth, the precursor's) of the last cycle, or of most of the last ones where they swing. One usually is after some dose, so a real film may be impure. Growth doesn't count as self-limited where a longer dose of the precursor, or of a co-reactant with Al or Zn, was found to raise the deposit steeply, to several layers. All four functionals put every checked deposition from a halide, a carbonyl or RuO4 too far uphill, by about half of its enthalpy's mean size, so a lack of growth, or etching, may be false even where they agree. This model missed our pass mark against published processes (70% of each outcome right, and temperatures within 50 K, better than guessing their median and 75% in order). So did an earlier version, whose cases guided its changes. It ran at its own doses, on flat faces, and is fitted to no case, but wasn't built blind to any. Growth counted, self-limited or not, at any temperature that the paper tried, unless one foreign solid stayed favoured. The figures are rev-vdW-DF2's. Its new cases are too few for a pass. Of 6 processes that grew the metal, it grew it in 3, but all of those are just old cases with one more dose. In 6 that grew an oxide or a nitride, it grew no metal, but nothing else either. For 7 precursors, its temperatures of decomposition were a mean 219 K from the published ones (42% of the absolute temperature; +162 K with its sign), or 120 K (23%; +40 K) if their carbon can become graphite, against 85 K for guessing their median. Many of the published ones are only upper bounds, and one is disputed. On the old cases, which are no test of the changes, it grew the metal in 19 of the 24 that did (RPBE in 4, and rev-vdW-DF2 in 2 if every adsorbate crowds every other), and wrongly in 3 of the 11 that didn't. It was off by 78 K (16%; +58 K) in 18 lowest reported temperatures of growth, against 47 K for guessing, and by 267 K (50%; +255 K) in 8 of decomposition, or 126 K (24%; +37 K) with graphite, against 86 K. Temperatures outside 50 to 650 °C count as those ends, and without graphite 9 of the 15 precursors didn't decompose below 650 °C. Most of the processes that grew the metal burn the ligands of Ru, Rh or Ir, and none confirms the model's growth from a chloride, or of a silicide or an aluminide. The model also missed our pass mark on published processes for Co, Cu, Ni, Pt, W and four nitrides, with no silicide or aluminide among them. They were listed beforehand, but the model was then changed after runs on closely related cycles, and a few weren't calculated. In rev-vdW-DF2 it grew the metal in 13 of 15 that did (7 if every adsorbate crowds every other, and 4 in RPBE), though two of those were only a Cu precursor's own decomposition. The count stayed at 13 until more of nitrogen's steps were added, which made it 14, but that came after these results had been seen, so the gain is no test. It grew the metal in just 2 of 12 more that had been set aside as poorer tests. It grew a conducting nitride in 2 of 10 that did, and only from 450 °C. Of 28 that gave an oxide, another nitride or nothing, it wrongly grew the conductor in 11 (4 with that crowding), and nothing in 14. With O₂ or O₃ as the only co-reactant, all 12 processes of Co, Cu, Ni and W really gave oxides, but it gave the metal in 7. It was off by a mean 122 K (23% of the absolute temperature; +89 K with its sign) in 11 lowest reported temperatures of growth, most of all on the nitrides, against 79 K for guessing their median. In 11 temperatures of decomposition, many only bounds and none on Cu or Ni, it was off by 264 K (51%; +264 K), or 135 K (26%; +84 K) with graphite, against 66 K. Those figures count as 650 °C the 2 that didn't grow below that, and the 7 that didn't decompose (1 with graphite)."], "members": [{"member": "CoSi(100)", "note": "Any metal from the precursor by itself grows at this compound face's rates, though it would soon cover the face, so such growth may be false. The precursor's carbon has no sink in the model's main runs, so any that stays shuts the face, and limits the growth by assumption. A lack of deposition by the precursor alone, or a window's upper end, is therefore no sign that it's stable. In the other limit, if its carbon can also become graphite with no barrier, which may be too easy, the precursor alone first goes on depositing at 425 °C in rev-vdW-DF2. Only bare C atoms and chains become graphite, so any other fragments can jam the face, and delay that by over 100 K.", "rev-vdW-DF2": 698.0, "r²SCAN+rVV10": 723.0, "optB88-vdW": 673.0, "RPBE": 598.0}, {"member": "CoSi₂(110)", "note": "With shared crowding, 748 K. As the precursor lands, a ligand already lets go of much of its hold on the metal, so its binding includes that, and its first barriers aren't those of the whole molecule. Whether a search finds such a form is partly chance, and can make similar precursors' binding differ by over 2 eV. The precursor's carbon has no sink in the model's main runs, so any that stays shuts the face, and limits the growth by assumption. A lack of deposition by the precursor alone, or a window's upper end, is therefore no sign that it's stable. In the other limit, if its carbon can also become graphite with no barrier, which may be too easy, the precursor alone first goes on depositing at 450 °C in rev-vdW-DF2. Only bare C atoms and chains become graphite, so any other fragments can jam the face, and delay that by over 100 K.", "rev-vdW-DF2": 723.0, "r²SCAN+rVV10": 748.0, "optB88-vdW": 748.0, "RPBE": 898.0}, {"member": "CoSi₂(111)", "note": "No temperature can be given in RPBE. With shared crowding, 673 K. Any metal from the precursor by itself grows at this compound face's rates, though it would soon cover the face, so such growth may be false. The precursor's carbon has no sink in the model's main runs, so any that stays shuts the face, and limits the growth by assumption. A lack of deposition by the precursor alone, or a window's upper end, is therefore no sign that it's stable. In the other limit, if its carbon can also become graphite with no barrier, which may be too easy, the precursor alone first goes on depositing at 375 °C in rev-vdW-DF2. Only bare C atoms and chains become graphite, so any other fragments can jam the face, and delay that by over 100 K.", "rev-vdW-DF2": 648.0, "r²SCAN+rVV10": 623.0, "optB88-vdW": 623.0}], "agreement": {"margin": 25.0, "all methods but RPBE": {"on_each_member's_sign": {"agree": 3, "disagree": 0}, "on_each_pair's_order": {"agree": 2, "disagree": 0, "too_close_to_tell": 1}}, "all methods": {"on_each_member's_sign": {"agree": 3, "disagree": 0}, "on_each_pair's_order": {"agree": 2, "disagree": 0, "too_close_to_tell": 1}}, "r²SCAN+rVV10 against rev-vdW-DF2": {"on_each_member's_sign": {"agree": 3, "disagree": 0}, "on_each_pair's_order": {"agree": 2, "disagree": 0, "too_close_to_tell": 1}, "mean_difference": 8.33, "mean_absolute_difference_as_percent_of_the_mean_size": 3.6, "mean_absolute_difference_in_changes_between_members_as_percent_of_their_mean_size": 66.7}, "optB88-vdW against rev-vdW-DF2": {"on_each_member's_sign": {"agree": 3, "disagree": 0}, "on_each_pair's_order": {"agree": 2, "disagree": 0, "too_close_to_tell": 1}, "mean_difference": -8.33, "mean_absolute_difference_as_percent_of_the_mean_size": 3.6, "mean_absolute_difference_in_changes_between_members_as_percent_of_their_mean_size": 66.7}, "RPBE against rev-vdW-DF2": {"on_each_member's_sign": {"agree": 2, "disagree": 0}, "on_each_pair's_order": {"agree": 0, "disagree": 0, "too_close_to_tell": 1}, "mean_difference": 37.5, "mean_absolute_difference_as_percent_of_the_mean_size": 19.4, "mean_absolute_difference_in_changes_between_members_as_percent_of_their_mean_size": null}}}, {"quantity": "the width of the film's window of self-limited growth up to 400 °C, in K (25 for each temperature in it)", "methods_and_checks": ["Our own mean-field simulations of thermal ALD on one face of the film, every 25 °C from 50 to 650 °C, with rate constants from plane-wave DFT: rev-vdW-DF2's structures and vibrations, and each functional's single points. Doses are 10 Pa of the precursor for 2 s and 100 Pa of each co-reactant for 10 s. optB88-vdW is close kin to rev-vdW-DF2, and RPBE has no dispersion, which can give a molecule a false barrier to landing. The model has only the film's own surface and buries free carbon only where a quantity says so, so it can miss the decomposition that ends a real window. It assumes that by-products never return, so that an uphill cycle can run, that a dose of Si or B limits itself, and that just one layer of a compound film can react in a cycle, and mixes freely. It also assumes that H and a co-reactant's own species don't crowd the precursor's, though in DFT's layers they do. Many windows rest on that, so a note gives rev-vdW-DF2's value with shared crowding where it differs. Each cycle has its own list of steps, whose choice can change a carbon-bearing precursor's growth hundreds of times, and decide whether there is any. A full layer can jam, since a step's products need their whole size in it, which can give a false lack of growth. Growth can be very sensitive to those sizes: making one residue 7% smaller cut one cycle's a hundredfold, and giving fragments that differ only in H their own sizes, in place of one, moved some onsets by over 200 K, in several functionals alike. Growth counts as the film's where it's near its composition, the precursor doesn't go on depositing with its residues, and no one foreign solid stays favoured, with over one atom a nm² of its foreign elements on the face, through all the doses (in unlimited growth, the precursor's) of the last cycle, or of most of the last ones where they swing. One usually is after some dose, so a real film may be impure. Growth doesn't count as self-limited where a longer dose of the precursor, or of a co-reactant with Al or Zn, was found to raise the deposit steeply, to several layers. All four functionals put every checked deposition from a halide, a carbonyl or RuO4 too far uphill, by about half of its enthalpy's mean size, so a lack of growth, or etching, may be false even where they agree. This model missed our pass mark against published processes (70% of each outcome right, and temperatures within 50 K, better than guessing their median and 75% in order). So did an earlier version, whose cases guided its changes. It ran at its own doses, on flat faces, and is fitted to no case, but wasn't built blind to any. Growth counted, self-limited or not, at any temperature that the paper tried, unless one foreign solid stayed favoured. The figures are rev-vdW-DF2's. Its new cases are too few for a pass. Of 6 processes that grew the metal, it grew it in 3, but all of those are just old cases with one more dose. In 6 that grew an oxide or a nitride, it grew no metal, but nothing else either. For 7 precursors, its temperatures of decomposition were a mean 219 K from the published ones (42% of the absolute temperature; +162 K with its sign), or 120 K (23%; +40 K) if their carbon can become graphite, against 85 K for guessing their median. Many of the published ones are only upper bounds, and one is disputed. On the old cases, which are no test of the changes, it grew the metal in 19 of the 24 that did (RPBE in 4, and rev-vdW-DF2 in 2 if every adsorbate crowds every other), and wrongly in 3 of the 11 that didn't. It was off by 78 K (16%; +58 K) in 18 lowest reported temperatures of growth, against 47 K for guessing, and by 267 K (50%; +255 K) in 8 of decomposition, or 126 K (24%; +37 K) with graphite, against 86 K. Temperatures outside 50 to 650 °C count as those ends, and without graphite 9 of the 15 precursors didn't decompose below 650 °C. Most of the processes that grew the metal burn the ligands of Ru, Rh or Ir, and none confirms the model's growth from a chloride, or of a silicide or an aluminide. The model also missed our pass mark on published processes for Co, Cu, Ni, Pt, W and four nitrides, with no silicide or aluminide among them. They were listed beforehand, but the model was then changed after runs on closely related cycles, and a few weren't calculated. In rev-vdW-DF2 it grew the metal in 13 of 15 that did (7 if every adsorbate crowds every other, and 4 in RPBE), though two of those were only a Cu precursor's own decomposition. The count stayed at 13 until more of nitrogen's steps were added, which made it 14, but that came after these results had been seen, so the gain is no test. It grew the metal in just 2 of 12 more that had been set aside as poorer tests. It grew a conducting nitride in 2 of 10 that did, and only from 450 °C. Of 28 that gave an oxide, another nitride or nothing, it wrongly grew the conductor in 11 (4 with that crowding), and nothing in 14. With O₂ or O₃ as the only co-reactant, all 12 processes of Co, Cu, Ni and W really gave oxides, but it gave the metal in 7. It was off by a mean 122 K (23% of the absolute temperature; +89 K with its sign) in 11 lowest reported temperatures of growth, most of all on the nitrides, against 79 K for guessing their median. In 11 temperatures of decomposition, many only bounds and none on Cu or Ni, it was off by 264 K (51%; +264 K), or 135 K (26%; +84 K) with graphite, against 66 K. Those figures count as 650 °C the 2 that didn't grow below that, and the 7 that didn't decompose (1 with graphite)."], "members": [{"member": "CoSi(100)", "note": "Any metal from the precursor by itself grows at this compound face's rates, though it would soon cover the face, so such growth may be false. The precursor's carbon has no sink in the model's main runs, so any that stays shuts the face, and limits the growth by assumption. A lack of deposition by the precursor alone, or a window's upper end, is therefore no sign that it's stable. In the other limit, if its carbon can also become graphite with no barrier, which may be too easy, the precursor alone first goes on depositing at 425 °C in rev-vdW-DF2. Only bare C atoms and chains become graphite, so any other fragments can jam the face, and delay that by over 100 K. ", "rev-vdW-DF2": 0.0, "r²SCAN+rVV10": 0.0, "optB88-vdW": 0.0, "RPBE": 0.0}, {"member": "CoSi₂(110)", "note": "As the precursor lands, a ligand already lets go of much of its hold on the metal, so its binding includes that, and its first barriers aren't those of the whole molecule. Whether a search finds such a form is partly chance, and can make similar precursors' binding differ by over 2 eV. The precursor's carbon has no sink in the model's main runs, so any that stays shuts the face, and limits the growth by assumption. A lack of deposition by the precursor alone, or a window's upper end, is therefore no sign that it's stable. In the other limit, if its carbon can also become graphite with no barrier, which may be too easy, the precursor alone first goes on depositing at 450 °C in rev-vdW-DF2. Only bare C atoms and chains become graphite, so any other fragments can jam the face, and delay that by over 100 K.", "rev-vdW-DF2": 0.0, "r²SCAN+rVV10": 0.0, "optB88-vdW": 0.0, "RPBE": 0.0}, {"member": "CoSi₂(111)", "note": "Any metal from the precursor by itself grows at this compound face's rates, though it would soon cover the face, so such growth may be false. The precursor's carbon has no sink in the model's main runs, so any that stays shuts the face, and limits the growth by assumption. A lack of deposition by the precursor alone, or a window's upper end, is therefore no sign that it's stable. In the other limit, if its carbon can also become graphite with no barrier, which may be too easy, the precursor alone first goes on depositing at 375 °C in rev-vdW-DF2. Only bare C atoms and chains become graphite, so any other fragments can jam the face, and delay that by over 100 K. ", "rev-vdW-DF2": 0.0, "r²SCAN+rVV10": 0.0, "optB88-vdW": 0.0, "RPBE": 0.0}], "agreement": {"margin": 25.0, "all methods but RPBE": {"on_each_member's_sign": {"agree": 0, "disagree": 0, "too_close_to_tell": 3}, "on_each_pair's_order": {"agree": 0, "disagree": 0, "too_close_to_tell": 3}}, "all methods": {"on_each_member's_sign": {"agree": 0, "disagree": 0, "too_close_to_tell": 3}, "on_each_pair's_order": {"agree": 0, "disagree": 0, "too_close_to_tell": 3}}, "r²SCAN+rVV10 against rev-vdW-DF2": {"on_each_member's_sign": {"agree": 0, "disagree": 0, "too_close_to_tell": 3}, "on_each_pair's_order": {"agree": 0, "disagree": 0, "too_close_to_tell": 3}, "mean_difference": 0.0, "mean_absolute_difference_as_percent_of_the_mean_size": null, "mean_absolute_difference_in_changes_between_members_as_percent_of_their_mean_size": null}, "optB88-vdW against rev-vdW-DF2": {"on_each_member's_sign": {"agree": 0, "disagree": 0, "too_close_to_tell": 3}, "on_each_pair's_order": {"agree": 0, "disagree": 0, "too_close_to_tell": 3}, "mean_difference": 0.0, "mean_absolute_difference_as_percent_of_the_mean_size": null, "mean_absolute_difference_in_changes_between_members_as_percent_of_their_mean_size": null}, "RPBE against rev-vdW-DF2": {"on_each_member's_sign": {"agree": 0, "disagree": 0, "too_close_to_tell": 3}, "on_each_pair's_order": {"agree": 0, "disagree": 0, "too_close_to_tell": 3}, "mean_difference": 0.0, "mean_absolute_difference_as_percent_of_the_mean_size": null, "mean_absolute_difference_in_changes_between_members_as_percent_of_their_mean_size": null}}}]}